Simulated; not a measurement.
{"property": "segregation of a dopant, solute or vacancy to a planar fault", "host": "Si", "host_structure": "diamond-cubic", "fault": "coherent twin boundary on (1 1 1)", "guest": "interstitial K, at a charge of +1", "series": ["Interstitials at the coherent twin boundary on (1 1 1) in diamond-cubic Si"], "definition": "A segregation energy is that of the cell with the guest at a site, less that with it at the reference, 9.0 Å from the fault's middle. A negative one means that the fault binds the guest. The cell has a uniform background of opposite charge, and no free carriers. The record is for this charge alone, which needn't be the stable one.", "method": "r²SCAN in VASP 6.6.1, with plane waves and PAW, in a fixed periodic cell of 288 sites, in which the faults lie 19 Å apart and the guest 13.3 Å from its images. The learned potential PET-MAD, which knows no charge, relaxed 18 starts, in the empty spheres and bonds near the fault and far from it. r²SCAN relaxed every atom from 13 starts, among them the potential's lowest forms, shaken and without symmetry. It took the PAW files Si and K_sv, and our own optimiser moved the atoms. Any Bader charges are critic2's, on VASP's grid, and any moments are within the PAW spheres. The plane waves had a cutoff of 350 eV, with Gaussian smearing of 0.01 eV, and energies are taken to zero width. The k-mesh was 2×2×1, shifted off Γ. Each final structure was run with and without spin, unless it had closed shells and a gap of over 0.4 eV, and the lower state kept. HSE06 and PBEsol repeated the main sites as single points on r²SCAN's structures, at 350 and 350 eV. The structures were scaled by 0.999 for PBEsol, which brings the pure host to that functional's own volume. HSE06 began from r²SCAN's spin, at the one k-point (¼, ¼, ¼) and with a coarser grid for the orbitals, and its energies add r²SCAN's change from those to its own mesh and grid. There is no spin–orbit coupling, and no vibration or temperature. Neighbours are listed out to 2.87 Å, or to 1.22 times the nearest one's distance if that is more. The clean fault's and the perfect crystal's values are from smaller cells, with their own meshes and cutoffs. VASP's warning BRMIX is harmless where it comes from starting a charged cell with neutral atoms' densities.", "known_errors": "No segregation energy has been checked against a measurement. Wider or longer cells moved ten guests' energies by 0.003 eV (3%) on average, and at most by 0.019. A search with about three times the starts, and harder shakes, changed one of 32 cases drawn at random by over 0.01 eV: an interstitial H, by 0.08. None of those guests had a lone pair. Any checks and tests that are quoted were made in another program, our DFT code, on like cells. On 33 cases in semiconductors, the two programs' segregation energies differed on average by 0.005 eV (2%) in r²SCAN and 0.004 (2%) in HSE06, and at most by 0.04 of 1.5 eV.", "segregation_energy_on_the_lowest_site_found_in_the_fault's_own_layers_eV": {"r2SCAN": -1.605, "HSE06": -1.563, "PBEsol": -1.479}, "agreement": "The methods agree on the sign. They span 0.126, or 8% of their mean size.", "sites": [{"height_ang": 0.0, "segregation_energy_eV": {"r2SCAN": -1.605, "HSE06": -1.563, "PBEsol": -1.479}, "r2SCAN": {"neighbours_ang": "6 Si at 2.695, 6 Si at 3.019", "bader_charge_e": 0.6, "gap_on_a_mesh_that_misses_the_band_edges_eV": 0.79}}, {"height_ang": 2.76, "segregation_energy_eV": {"r2SCAN": -0.002}, "r2SCAN": {"neighbours_ang": "3 Si at 2.587, 1 Si at 2.591, 6 Si at 2.838", "bader_charge_e": 0.5, "gap_on_a_mesh_that_misses_the_band_edges_eV": 0.78}}, {"height_ang": -3.53, "segregation_energy_eV": {"r2SCAN": -0.001}, "r2SCAN": {"neighbours_ang": "4 Si at 2.588, 3 Si at 2.832, 3 Si at 2.844", "bader_charge_e": 0.5, "gap_on_a_mesh_that_misses_the_band_edges_eV": 0.81}}, {"height_ang": -5.9, "segregation_energy_eV": {"r2SCAN": 0.001}, "r2SCAN": {"neighbours_ang": "4 Si at 2.587, 5 Si at 2.837, 1 Si at 2.841", "bader_charge_e": 0.5, "gap_on_a_mesh_that_misses_the_band_edges_eV": 0.81}}, {"height_ang": 9.04, "role": "the reference", "stands_at_eV": 0.0, "r2SCAN": {"neighbours_ang": "4 Si at 2.587, 3 Si at 2.835, 3 Si at 2.841", "bader_charge_e": 0.5, "gap_on_a_mesh_that_misses_the_band_edges_eV": 0.82}}], "clean_fault_r2SCAN": {"energy_mJ_per_m2": 19.0, "expansion_along_the_normal_ang": 0.017, "volume_for_each_site_ang3": 20.14}, "perfect_crystal_r2SCAN": {"space_group": "Fd-3m (227)", "unstrained_cell_to_which_the_indices_refer": {"a_ang": 5.44, "b_ang": 5.44, "c_ang": 5.44, "alpha": 90.0, "beta": 90.0, "gamma": 90.0}, "bulk_modulus_at_fixed_shape_and_sites_GPa": 98, "unstrained_gap_on_its_own_denser_mesh_eV": 0.78}, "structures_r2SCAN": {"about": "The atoms are those nearest the guest, in Å from it, with z along the fault's normal.", "cell_ang": [[11.54, -6.663, 0.0], [0.0, 13.325, 0.0], [0.0, 0.0, 37.723]], "at_a_height_of_0.0_ang": ["K 0.000 0.000 0.000", "Si -2.068 -1.193 -1.247", "Si 2.068 -1.194 -1.248", "Si -2.068 -1.194 1.249", "Si 0.000 2.389 -1.247", "Si 2.069 -1.194 1.248", "Si 0.000 2.389 1.249", "Si 0.000 -2.258 -2.004", "Si 1.956 1.130 -2.004", "Si 0.001 -2.257 2.005", "Si -1.955 1.129 2.005", "Si 1.956 1.129 2.005", "Si -1.956 1.130 -2.004"], "at_the_reference": ["K 0.000 0.000 0.000", "Si -0.001 -2.435 -0.871", "Si 2.108 1.218 -0.872", "Si -2.110 1.217 -0.871", "Si -0.001 0.000 2.588", "Si -0.001 -2.316 1.635", "Si 2.005 1.158 1.635", "Si -2.007 1.158 1.635", "Si 1.999 -1.155 -1.654", "Si -0.001 2.310 -1.653", "Si -2.002 -1.155 -1.653"]}, "run_times": ["r²SCAN relaxation of the perfect crystal, in VASP (2 atoms): 40 s on 16 vCPUs (AMD EPYC).", "r²SCAN relaxation of a fault, with single points of it and of the perfect crystal, in VASP (24 atoms): 175 s on 32 vCPUs (Intel Xeon).", "a search of a guest's sites and forms on the learned potential PET-MAD (288 atoms): 182 s on 16 vCPUs (Intel Xeon).", "r²SCAN runs of the wide cell without a guest, in VASP, 2 runs (288 atoms): 938 to 2,987 s each on 32 vCPUs (AMD EPYC).", "r²SCAN relaxation and single point of a guest at one site, in VASP, 13 runs (289 atoms): 2,456 to 10,675 s each on 32 vCPUs (AMD EPYC, Intel Xeon).", "HSE06 single points on r²SCAN's structures, in VASP, 2 runs (289 atoms): 4,428 to 4,787 s each on 32 vCPUs (AMD EPYC).", "PBEsol search for the perfect crystal's volume, in VASP (2 atoms): 10 s on 16 vCPUs (Intel Xeon).", "PBEsol single points on r²SCAN's structures, in VASP, 2 runs (289 atoms): 616 to 968 s each on 32 vCPUs (AMD EPYC)."]}